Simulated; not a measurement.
{"material": "Ima2 Ca₂Al₂O₅(010) on Pna2₁ LiB₃O₅(100)", "family": "junctions of semiconductors and insulators", "design": {"substrate": "LiB3O5", "film": "Ca2Al2O5", "fit": 1}, "method": "One abrupt interface between two stoichiometric slabs in vacuum, at 0 K, with the film strained to the substrate. Indices are on the axes of each space group's standard setting. Each crystal was relaxed beforehand in r²SCAN+rVV10 in VASP. The learned potential PET-MAD ranked its faces and endings, and with D3 chose the arrangement, and but for magnetic metals and some other magnets set the film's thinning and inner displacements and each slab's far face, which DFT holds as they are. r²SCAN+rVV10 in our DFT code (PAW, 480 eV, dipole correction) relaxed up to 6 Å on each side of the interface, and the same atoms of each slab alone, for up to three pairs of endings. The values are those of the pair with the highest work of separation less the cost of its two cuts, which is the potential's less what the bare slabs gain in DFT. Band edges are those of the unstrained bulk crystals in HSE06, plus any spin–orbit shift from r²SCAN in VASP, lined up by the atoms' potentials in each slab's middle, and followed to the interface along any field there.", "check_against_measurements": {"summary": "The valence offsets were compared with published measurements on 103 pairs, whatever face was measured, and the conduction offsets on 40, many of them derived from measured gaps. They were 0.91 and 0.93 eV off (root mean square). Half of the valence offsets were within 0.38 eV, but 19 missed by over 1 eV, and the worst by 3.9 eV. Sorted afterwards, those with a face that is said to be made neutral by a partly filled plane, or with a warning of a field, did no better than predicting no change, and those with a gap of over 6 eV were about 1.2 eV off. The work and the dipole are unchecked. About a fifth of the library was added after this comparison: most of its magnets, ordered alloys and semimetals, every crystal of over 24 atoms, and those with Pr, Nd or a noble gas.", "properties": {"valence offset": {"bar": "missed, with a mean error in a change of 0.92 eV, against a bar of 0.35 and 1.76 for predicting no change", "least_change_taken_as_resolved": "0.95 eV"}, "conduction offset": {"bar": "missed, with a mean error in a change of 0.70 eV, against a bar of 0.35 and 1.42 for predicting no change", "least_change_taken_as_resolved": "0.95 eV"}}}, "known_limit": "Our DFT code often warns that a k-mesh, which is shifted off Γ, lacks the crystal's symmetry. For 107 bulk crystals with that warning, the HSE06 gaps were within 0.1 eV of VASP's. Its effect on the slabs is untested.", "warnings": ["Only those faces of LiB₃O₅ that have small cells were tried, so it may have one of lower energy.", "Nothing tests how far the two crystals would react in time, or whether this interface could be grown. Other faces, endings or oxygen contents can give very different values."], "caution": "Some of these results are doubtful; see the notes after them.", "substrate": {"formula": "LiB3O5", "space_group": "Pna2_1", "lattice_lengths_A": [8.302, 7.328, 5.168], "face": "(100)", "cells_in_the_ending": 1, "outer_planes_before_relaxing": "O, B at 0.4 Å, BO at 0.7 Å, LiO₂ at 1.2 Å (the cut goes through a plane of O₂, and leaves it partly filled, with O)", "on_the_relaxed_bare_face": "each element's outermost atom lies at a depth of 0.0 Å for O, 0.5 Å for B and 1.2 Å for Li", "hse06_gap_eV": 8.42, "r2scan_rvv10_gap_without_spin_orbit_coupling_eV": 7.15, "spin_orbit_coupling_included": false, "bare_ionisation_energy_eV": 8.87, "bare_electron_affinity_eV": 0.45}, "film": {"formula": "Ca2Al2O5", "space_group": "Ima2", "lattice_lengths_A": [14.377, 5.391, 5.214], "face": "(010)", "cells_in_the_ending": 1, "outer_planes_before_relaxing": "O₂, O at 0.6 Å, Ca₂AlO₂ at 1.1 Å, Ca₂Al₂O₂ at 1.5 Å (the cut goes through a plane of O₄, and leaves it partly filled, with O₂)", "on_the_relaxed_bare_face": "each element's outermost atom lies at a depth of 0.0 Å for O, 0.8 Å for Al and 0.8 Å for Ca", "note": "The lattice lengths are the unstrained crystal's, and the bare levels the strained film's.", "hse06_gap_eV": 5.29, "r2scan_rvv10_gap_without_spin_orbit_coupling_eV": 4.25, "spin_orbit_coupling_included": false, "bare_ionisation_energy_eV": 7.12, "bare_electron_affinity_eV": 1.83}, "fit": "1 cell of Ca₂Al₂O₅(010) on 2 of LiB₃O₅(100), with [001] along [001], in 75.7 Å² and 306 atoms; the film is strained by +1.9% and −0.9% in the plane and −0.7% along its normal", "values": {"valence_offset_eV": 1.42, "conduction_offset_eV": -1.71, "work_of_separation_J_per_m2": 1.9, "shortest_distance_across_A": 1.43, "interface_dipole_eV": -0.34, "alignment": "straddling (type I), with the lower conduction edge in Ca₂Al₂O₅ and the higher valence edge in Ca₂Al₂O₅"}, "standard_errors": {}, "definitions": {"valence_offset_eV": "The film's valence edge less the substrate's.", "conduction_offset_eV": "The film's conduction edge less the substrate's.", "work_of_separation_J_per_m2": "The energy to part the interface into two relaxed slabs, with the film still strained.", "shortest_distance_across_A": "The shortest distance between an atom of the substrate and one of the film.", "interface_dipole_eV": "How far joining raises the film's levels against the substrate's, from where a common vacuum level puts them."}, "search": ["the learned potential PET-MAD, with D3's dispersion, relaxed 32 placings of 2 pairs of endings, and has a work of separation of 1.92 J/m² for this one", "LiB₃O₅ ends, before relaxing and in one cell of its face, in O, B at 0.4 Å, BO at 0.7 Å, LiO₂ at 1.2 Å (the cut goes through a plane of O₂, and leaves it partly filled, with O)", "Ca₂Al₂O₅ ends, before relaxing and in one cell of its face, in O₂, O at 0.6 Å, Ca₂AlO₂ at 1.1 Å, Ca₂Al₂O₂ at 1.5 Å (the cut goes through a plane of O₄, and leaves it partly filled, with O₂)"], "other_endings": ["in the same DFT with LiB₃O₅ ending in LiO, B at 1.1 Å, O₂ at 1.6 Å, BO at 2.3 Å (the cut goes through a plane of LiO₂, and leaves it partly filled, with LiO), which ranks 0.54 J/m² behind: valence offset +2.21 eV, conduction offset −0.93 eV, dipole +0.21 eV and work of separation 1.42 J/m², with a bare ionisation energy of 9.12 eV for LiB₃O₅ and O–B nearest across (its joined cell's furthest atom, of Li, moved 1.41 Å; less sure, for a rearranged joined cell)"], "bonding": "shortest distance across 1.43 Å (O–B, the film's atom first); contacts within 1.17 times their covalent radii and 0.7 Å of both atoms' shortest: O–B 4.0 per nm² at 1.43–1.53 Å, Al–O 1.3 per nm² at 1.82 Å, Ca–O 6.6 per nm² at 2.25–2.75 Å, Ca–B 1.3 per nm² at 2.76 Å", "structure": {"cell_A": [[5.168, 0.0, 0.0], [0.0, 14.656, 0.0], [0.0, 0.0, 53.76]], "symbols": "O B B O O O Li O B B O Li O O O B B O O B B O O O Li O B B O Li O O O B B O O B B O O O Li O B B O Li O O O B B O O B B O O O Li O B B O Li O O O B B O O B B O O O Li O B B O Li O O O B B O O B B O O O Li O B B O Li O O O B B O O B B O O O Li O B B O Li O O O B B O O B B O O O Li O B B O Li O O O B B O O B B O O O Li O B B O Li O O O B B O O B B O O O Li O B B O Li O O O B B O O O O Al O O Ca Ca Al Al Ca Ca O O Al O O O O O O Al O O Ca Ca Al Al Ca Ca O O Al O O O O O O Al O O Ca Ca Al Al Ca Ca O O Al O O O O O O Al O O Ca Ca Al Al Ca Ca O O Al O O O O O O Al O O Ca Ca Al Al Ca Ca O O Al O O O O O O Al O O Ca Ca Al Al Ca Ca O O Al O O O O O O Al O O Ca Ca Al Al Ca Ca O O Al O O O", "substrate_atoms": 180, "positions_from_the_learned_potential_A": [[3.68, 0.76, 7.07], [2.97, 7.09, 7.65], [3.41, 2.06, 7.54], [4.26, 3.02, 7.76], [3.58, 5.86, 7.91], [1.71, 14.61, 8.16], [2.76, 4.11, 8.3], [2.06, 2.29, 7.98], [1.46, 1.24, 8.61], [4.42, 6.06, 9.0], [0.21, 5.12, 9.31], [5.06, 3.16, 9.43], [4.26, 7.16, 9.74], [0.8, 1.46, 9.77], [2.26, 4.6, 10.2], [1.23, 5.5, 10.17], [0.18, 0.37, 10.55], [1.19, 6.66, 10.89], [3.78, 2.99, 11.05], [2.86, 4.08, 11.43], [3.79, 1.84, 11.76], [4.81, 0.92, 11.78], [3.61, 5.17, 12.08], [1.8, 3.64, 12.34], [2.58, 6.84, 12.36], [2.73, 1.47, 12.58], [1.83, 2.45, 12.98], [4.41, 4.88, 13.14], [0.14, 5.86, 13.55], [5.16, 0.49, 13.77], [4.39, 3.69, 13.79], [1.03, 2.15, 14.05], [2.23, 6.41, 14.35], [1.22, 5.49, 14.36], [0.27, 3.25, 14.7], [1.22, 4.33, 15.06], [3.81, 0.67, 15.22], [2.86, 6.91, 15.57], [3.8, 1.83, 15.92], [4.82, 2.75, 15.93], [3.61, 5.82, 16.23], [1.8, 0.03, 16.49], [2.58, 4.15, 16.51], [2.73, 2.2, 16.73], [1.83, 1.21, 17.14], [4.41, 6.12, 17.29], [0.14, 5.13, 17.7], [5.16, 3.17, 17.92], [4.39, 7.3, 17.94], [1.03, 1.51, 18.2], [2.23, 4.58, 18.5], [1.22, 5.5, 18.51], [0.27, 0.42, 18.86], [1.22, 6.66, 19.21], [3.81, 2.99, 19.37], [2.86, 4.08, 19.73], [3.8, 1.83, 20.07], [4.82, 0.92, 20.08], [3.61, 5.17, 20.38], [1.8, 3.64, 20.64], [2.58, 6.84, 20.66], [2.73, 1.47, 20.88], [1.83, 2.45, 21.29], [4.41, 4.88, 21.45], [0.14, 5.86, 21.85], [5.16, 0.49, 22.07], [4.39, 3.69, 22.09], [1.04, 2.15, 22.35], [2.16, 6.47, 22.67], [1.2, 5.51, 22.67], [0.29, 3.23, 22.99], [1.24, 4.33, 23.35], [3.91, 0.59, 23.6], [2.73, 7.03, 23.89], [3.89, 1.74, 24.3], [4.82, 2.75, 24.21], [3.45, 5.92, 24.55], [1.95, 14.58, 24.9], [3.06, 4.08, 24.17], [2.85, 2.11, 25.15], [1.97, 1.09, 25.56], [4.26, 6.21, 25.6], [5.05, 5.17, 26.02], [0.49, 3.26, 25.99], [4.25, 7.41, 26.22], [1.12, 1.42, 26.57], [1.33, 4.34, 27.64], [0.78, 5.4, 27.06], [0.34, 0.23, 27.21], [0.99, 6.69, 27.49], [3.68, 8.09, 7.07], [2.97, 14.42, 7.65], [3.41, 9.39, 7.54], [4.26, 10.34, 7.76], [3.58, 13.19, 7.91], [1.71, 7.28, 8.16], [2.76, 11.44, 8.3], [2.06, 9.62, 7.98], [1.46, 8.57, 8.61], [4.42, 13.38, 9.0], [0.21, 12.45, 9.31], [5.06, 10.49, 9.43], [4.26, 14.49, 9.74], [0.8, 8.79, 9.77], [2.26, 11.93, 10.2], [1.23, 12.83, 10.17], [0.18, 7.7, 10.55], [1.19, 13.98, 10.89], [3.78, 10.32, 11.05], [2.86, 11.41, 11.43], [3.79, 9.17, 11.76], [4.81, 8.25, 11.78], [3.61, 12.5, 12.08], [1.8, 10.96, 12.34], [2.58, 14.17, 12.36], [2.73, 8.8, 12.58], [1.83, 9.78, 12.98], [4.41, 12.2, 13.14], [0.14, 13.19, 13.55], [5.16, 7.82, 13.77], [4.39, 11.02, 13.79], [1.03, 9.48, 14.05], [2.23, 13.74, 14.35], [1.22, 12.82, 14.36], [0.27, 10.58, 14.7], [1.22, 11.66, 15.06], [3.81, 8.0, 15.22], [2.86, 14.24, 15.57], [3.8, 9.16, 15.92], [4.82, 10.08, 15.93], [3.61, 13.15, 16.23], [1.8, 7.36, 16.49], [2.58, 11.48, 16.51], [2.73, 9.52, 16.73], [1.83, 8.54, 17.14], [4.41, 13.44, 17.29], [0.14, 12.46, 17.7], [5.16, 10.5, 17.92], [4.39, 14.63, 17.94], [1.03, 8.84, 18.2], [2.23, 11.91, 18.5], [1.22, 12.83, 18.51], [0.27, 7.74, 18.86], [1.22, 13.98, 19.21], [3.81, 10.32, 19.37], [2.86, 11.41, 19.73], [3.8, 9.16, 20.07], [4.82, 8.24, 20.08], [3.61, 12.5, 20.38], [1.8, 10.96, 20.64], [2.58, 14.17, 20.66], [2.73, 8.8, 20.88], [1.83, 9.78, 21.29], [4.41, 12.2, 21.45], [0.14, 13.19, 21.85], [5.16, 7.82, 22.07], [4.39, 11.02, 22.09], [1.02, 9.48, 22.34], [2.26, 13.7, 22.73], [1.22, 12.81, 22.68], [0.26, 10.57, 23.0], [1.2, 11.65, 23.37], [3.67, 8.08, 23.51], [2.96, 14.12, 23.97], [3.73, 9.22, 24.24], [4.8, 10.06, 24.21], [3.74, 13.0, 24.58], [1.68, 7.5, 24.78], [2.21, 11.7, 25.14], [2.73, 9.6, 25.15], [1.77, 8.64, 25.5], [4.62, 13.25, 25.62], [0.36, 12.26, 26.03], [4.91, 10.46, 26.08], [4.52, 14.43, 26.27], [0.95, 8.92, 26.57], [2.37, 11.76, 27.46], [1.1, 12.48, 27.35], [0.09, 7.84, 27.16], [1.33, 13.88, 27.53], [5.06, 7.95, 46.69], [5.07, 0.69, 46.69], [0.46, 4.32, 46.31], [3.98, 4.31, 45.88], [3.44, 13.25, 45.89], [3.44, 10.06, 45.89], [1.08, 13.71, 45.81], [1.08, 9.59, 45.8], [3.81, 0.42, 45.51], [3.81, 8.24, 45.51], [1.07, 2.32, 45.62], [1.07, 6.32, 45.62], [3.4, 2.76, 45.4], [3.39, 5.84, 45.39], [3.82, 11.65, 45.25], [0.43, 11.65, 44.95], [4.88, 8.21, 44.11], [4.88, 0.43, 44.11], [2.29, 0.52, 44.45], [2.29, 8.12, 44.46], [3.05, 11.65, 43.65], [1.29, 11.65, 43.35], [0.95, 5.93, 43.24], [0.95, 2.72, 43.24], [3.64, 6.41, 43.12], [3.64, 2.23, 43.11], [1.04, 7.96, 42.94], [1.04, 0.68, 42.94], [3.64, 9.6, 42.77], [3.64, 13.7, 42.77], [1.0, 10.08, 42.64], [1.0, 13.22, 42.64], [1.29, 4.32, 42.58], [3.06, 4.32, 42.25], [2.37, 0.79, 41.67], [2.37, 7.85, 41.67], [4.96, 7.84, 41.54], [4.96, 0.8, 41.54], [0.49, 4.32, 40.97], [3.89, 4.32, 40.66], [3.57, 13.24, 40.54], [3.56, 10.06, 40.54], [1.08, 13.74, 40.39], [1.08, 9.56, 40.39], [3.63, 0.66, 40.27], [3.63, 7.98, 40.27], [1.08, 2.23, 40.15], [1.08, 6.41, 40.15], [3.57, 2.73, 40.0], [3.57, 5.91, 39.99], [3.89, 11.65, 39.87], [0.49, 11.65, 39.56], [4.93, 8.12, 38.94], [4.93, 0.52, 38.94], [2.35, 0.52, 38.92], [2.35, 8.12, 38.92], [3.07, 11.65, 38.3], [1.31, 11.65, 37.99], [0.98, 5.91, 37.87], [0.98, 2.73, 37.86], [3.66, 6.41, 37.71], [3.66, 2.23, 37.71], [1.05, 7.99, 37.59], [1.05, 0.66, 37.59], [3.66, 9.56, 37.47], [3.66, 13.74, 37.47], [0.98, 10.05, 37.32], [0.98, 13.24, 37.32], [1.31, 4.32, 37.2], [3.07, 4.32, 36.89], [2.35, 0.79, 36.26], [2.35, 7.85, 36.26], [4.93, 7.85, 36.24], [4.93, 0.79, 36.24], [0.49, 4.32, 35.62], [3.89, 4.32, 35.31], [3.57, 13.24, 35.19], [3.56, 10.06, 35.19], [1.08, 13.74, 35.03], [1.08, 9.56, 35.03], [3.63, 0.66, 34.91], [3.63, 7.98, 34.91], [1.08, 2.23, 34.79], [1.08, 6.41, 34.8], [3.57, 2.73, 34.64], [3.57, 5.91, 34.64], [3.89, 11.65, 34.52], [0.49, 11.65, 34.21], [4.96, 8.13, 33.61], [4.95, 0.51, 33.63], [2.36, 0.52, 33.53], [2.39, 8.14, 33.45], [3.04, 11.63, 32.96], [1.29, 11.63, 32.61], [1.0, 5.83, 32.53], [0.98, 2.69, 32.63], [3.69, 6.37, 32.42], [3.64, 2.23, 32.4], [1.03, 8.19, 32.22], [1.03, 0.78, 32.25], [3.63, 9.71, 31.86], [3.61, 13.71, 32.06], [0.93, 10.05, 31.89], [0.95, 13.19, 31.93], [1.3, 4.22, 31.9], [3.05, 4.3, 31.55], [2.23, 0.92, 30.82], [2.34, 8.02, 30.56], [4.94, 7.76, 30.99], [4.84, 0.8, 31.06], [0.44, 4.17, 30.36], [3.88, 4.22, 29.98], [3.42, 13.61, 29.64], [3.24, 10.77, 29.93], [0.97, 13.82, 29.77], [1.21, 9.98, 29.27], [3.71, 0.84, 29.7], [3.82, 7.61, 29.66], [1.2, 2.51, 28.9], [1.22, 6.19, 29.67], [3.47, 2.68, 29.3], [3.64, 5.87, 29.39], [3.57, 12.05, 28.79], [0.16, 11.9, 28.41], [4.71, 8.39, 28.38], [4.98, 0.78, 28.42]], "relaxed_positions_A": [[3.68, 0.76, 7.07], [2.97, 7.09, 7.65], [3.41, 2.06, 7.54], [4.26, 3.02, 7.76], [3.58, 5.86, 7.91], [1.71, 14.61, 8.16], [2.76, 4.11, 8.3], [2.06, 2.29, 7.98], [1.46, 1.24, 8.61], [4.42, 6.06, 9.0], [0.21, 5.12, 9.31], [5.06, 3.16, 9.43], [4.26, 7.16, 9.74], [0.8, 1.46, 9.77], [2.26, 4.6, 10.2], [1.23, 5.5, 10.17], [0.18, 0.37, 10.55], [1.19, 6.66, 10.89], [3.78, 2.99, 11.05], [2.86, 4.08, 11.43], [3.79, 1.84, 11.76], [4.81, 0.92, 11.78], [3.61, 5.17, 12.08], [1.8, 3.64, 12.34], [2.58, 6.84, 12.36], [2.73, 1.47, 12.58], [1.83, 2.45, 12.98], [4.41, 4.88, 13.14], [0.14, 5.86, 13.55], [5.16, 0.49, 13.77], [4.39, 3.69, 13.79], [1.03, 2.15, 14.05], [2.23, 6.41, 14.35], [1.22, 5.49, 14.36], [0.27, 3.25, 14.7], [1.22, 4.33, 15.06], [3.81, 0.67, 15.22], [2.86, 6.91, 15.57], [3.8, 1.83, 15.92], [4.82, 2.75, 15.93], [3.61, 5.82, 16.23], [1.8, 0.03, 16.49], [2.58, 4.15, 16.51], [2.73, 2.2, 16.73], [1.83, 1.21, 17.14], [4.41, 6.12, 17.29], [0.14, 5.13, 17.7], [5.16, 3.17, 17.92], [4.39, 7.3, 17.94], [1.03, 1.51, 18.2], [2.23, 4.58, 18.5], [1.22, 5.5, 18.51], [0.27, 0.42, 18.86], [1.22, 6.66, 19.21], [3.81, 2.99, 19.37], [2.86, 4.08, 19.73], [3.8, 1.83, 20.07], [4.82, 0.92, 20.08], [3.61, 5.17, 20.38], [1.8, 3.64, 20.64], [2.58, 6.84, 20.66], [2.73, 1.47, 20.88], [1.83, 2.45, 21.29], [4.41, 4.88, 21.45], [0.14, 5.86, 21.85], [5.16, 0.49, 22.07], [4.39, 3.69, 22.09], [1.03, 2.15, 22.35], [2.16, 6.47, 22.66], [1.2, 5.51, 22.67], [0.3, 3.24, 22.99], [1.24, 4.33, 23.35], [3.91, 0.59, 23.6], [2.74, 7.03, 23.88], [3.89, 1.74, 24.31], [4.83, 2.76, 24.21], [3.47, 5.91, 24.52], [1.94, 14.59, 24.88], [3.03, 4.07, 24.23], [2.86, 2.11, 25.16], [1.97, 1.1, 25.55], [4.26, 6.21, 25.59], [5.05, 5.16, 26.03], [0.43, 3.25, 26.05], [4.26, 7.41, 26.19], [1.1, 1.43, 26.56], [1.31, 4.34, 27.66], [0.78, 5.4, 27.08], [0.33, 0.24, 27.21], [0.97, 6.69, 27.51], [3.68, 8.09, 7.07], [2.97, 14.42, 7.65], [3.41, 9.39, 7.54], [4.26, 10.34, 7.76], [3.58, 13.19, 7.91], [1.71, 7.28, 8.16], [2.76, 11.44, 8.3], [2.06, 9.62, 7.98], [1.46, 8.57, 8.61], [4.42, 13.38, 9.0], [0.21, 12.45, 9.31], [5.06, 10.49, 9.43], [4.26, 14.49, 9.74], [0.8, 8.79, 9.77], [2.26, 11.93, 10.2], [1.23, 12.83, 10.17], [0.18, 7.7, 10.55], [1.19, 13.98, 10.89], [3.78, 10.32, 11.05], [2.86, 11.41, 11.43], [3.79, 9.17, 11.76], [4.81, 8.25, 11.78], [3.61, 12.5, 12.08], [1.8, 10.96, 12.34], [2.58, 14.17, 12.36], [2.73, 8.8, 12.58], [1.83, 9.78, 12.98], [4.41, 12.2, 13.14], [0.14, 13.19, 13.55], [5.16, 7.82, 13.77], [4.39, 11.02, 13.79], [1.03, 9.48, 14.05], [2.23, 13.74, 14.35], [1.22, 12.82, 14.36], [0.27, 10.58, 14.7], [1.22, 11.66, 15.06], [3.81, 8.0, 15.22], [2.86, 14.24, 15.57], [3.8, 9.16, 15.92], [4.82, 10.08, 15.93], [3.61, 13.15, 16.23], [1.8, 7.36, 16.49], [2.58, 11.48, 16.51], [2.73, 9.52, 16.73], [1.83, 8.54, 17.14], [4.41, 13.44, 17.29], [0.14, 12.46, 17.7], [5.16, 10.5, 17.92], [4.39, 14.63, 17.94], [1.03, 8.84, 18.2], [2.23, 11.91, 18.5], [1.22, 12.83, 18.51], [0.27, 7.74, 18.86], [1.22, 13.98, 19.21], [3.81, 10.32, 19.37], [2.86, 11.41, 19.73], [3.8, 9.16, 20.07], [4.82, 8.24, 20.08], [3.61, 12.5, 20.38], [1.8, 10.96, 20.64], [2.58, 14.17, 20.66], [2.73, 8.8, 20.88], [1.83, 9.78, 21.29], [4.41, 12.2, 21.45], [0.14, 13.19, 21.85], [5.16, 7.82, 22.07], [4.39, 11.02, 22.09], [1.02, 9.48, 22.34], [2.26, 13.71, 22.72], [1.22, 12.81, 22.68], [0.26, 10.58, 23.0], [1.21, 11.65, 23.37], [3.69, 8.08, 23.5], [2.96, 14.13, 23.97], [3.74, 9.22, 24.25], [4.81, 10.07, 24.22], [3.73, 13.01, 24.57], [1.69, 7.5, 24.77], [2.22, 11.69, 25.17], [2.75, 9.59, 25.16], [1.78, 8.63, 25.5], [4.61, 13.25, 25.62], [0.35, 12.26, 26.03], [4.9, 10.46, 26.11], [4.51, 14.43, 26.27], [0.95, 8.92, 26.56], [2.38, 11.79, 27.43], [1.1, 12.48, 27.35], [0.09, 7.84, 27.15], [1.31, 13.89, 27.53], [5.06, 7.96, 46.68], [5.06, 0.7, 46.68], [0.45, 4.33, 46.3], [3.98, 4.32, 45.87], [3.43, 13.26, 45.89], [3.43, 10.07, 45.88], [1.07, 13.73, 45.8], [1.07, 9.6, 45.79], [3.8, 0.43, 45.51], [3.8, 8.26, 45.51], [1.06, 2.33, 45.61], [1.06, 6.33, 45.62], [3.39, 2.78, 45.39], [3.38, 5.85, 45.38], [3.81, 11.67, 45.25], [0.43, 11.66, 44.95], [4.87, 8.22, 44.11], [4.87, 0.44, 44.11], [2.28, 0.53, 44.44], [2.28, 8.13, 44.45], [3.04, 11.66, 43.65], [1.28, 11.66, 43.35], [0.94, 5.94, 43.24], [0.94, 2.73, 43.24], [3.63, 6.42, 43.11], [3.64, 2.25, 43.11], [1.03, 7.97, 42.94], [1.03, 0.69, 42.94], [3.64, 9.62, 42.77], [3.64, 13.71, 42.77], [0.99, 10.09, 42.64], [0.99, 13.23, 42.63], [1.28, 4.33, 42.57], [3.05, 4.33, 42.24], [2.37, 0.8, 41.66], [2.37, 7.86, 41.66], [4.95, 7.86, 41.54], [4.95, 0.81, 41.54], [0.48, 4.33, 40.97], [3.88, 4.33, 40.66], [3.56, 13.25, 40.54], [3.56, 10.07, 40.54], [1.07, 13.75, 40.38], [1.07, 9.57, 40.38], [3.63, 0.67, 40.26], [3.63, 8.0, 40.26], [1.07, 2.24, 40.15], [1.07, 6.42, 40.15], [3.56, 2.74, 39.99], [3.56, 5.93, 39.99], [3.88, 11.66, 39.87], [0.48, 11.66, 39.56], [4.92, 8.13, 38.94], [4.92, 0.54, 38.94], [2.34, 0.54, 38.91], [2.34, 8.13, 38.92], [3.06, 11.66, 38.29], [1.3, 11.66, 37.98], [0.97, 5.93, 37.86], [0.97, 2.74, 37.86], [3.65, 6.43, 37.7], [3.65, 2.24, 37.7], [1.04, 8.0, 37.59], [1.04, 0.67, 37.59], [3.65, 9.57, 37.47], [3.65, 13.75, 37.47], [0.97, 10.07, 37.31], [0.97, 13.25, 37.31], [1.3, 4.33, 37.19], [3.06, 4.33, 36.88], [2.34, 0.8, 36.26], [2.34, 7.86, 36.26], [4.92, 7.86, 36.24], [4.92, 0.8, 36.24], [0.48, 4.33, 35.61], [3.88, 4.33, 35.3], [3.56, 13.25, 35.18], [3.56, 10.07, 35.18], [1.07, 13.75, 35.03], [1.07, 9.57, 35.03], [3.63, 0.67, 34.91], [3.63, 8.0, 34.91], [1.07, 2.24, 34.79], [1.07, 6.42, 34.79], [3.56, 2.74, 34.64], [3.56, 5.93, 34.63], [3.88, 11.66, 34.51], [0.48, 11.66, 34.2], [4.96, 8.14, 33.61], [4.94, 0.53, 33.63], [2.36, 0.53, 33.51], [2.38, 8.15, 33.44], [3.04, 11.65, 32.95], [1.28, 11.64, 32.61], [0.99, 5.86, 32.5], [0.97, 2.71, 32.62], [3.68, 6.39, 32.42], [3.63, 2.25, 32.4], [1.02, 8.19, 32.21], [1.02, 0.79, 32.24], [3.63, 9.71, 31.87], [3.61, 13.73, 32.06], [0.93, 10.07, 31.88], [0.93, 13.2, 31.93], [1.29, 4.25, 31.9], [3.03, 4.31, 31.54], [2.21, 0.92, 30.8], [2.32, 8.02, 30.57], [4.93, 7.79, 30.97], [4.83, 0.82, 31.05], [0.42, 4.18, 30.36], [3.86, 4.24, 29.96], [3.42, 13.6, 29.64], [3.24, 10.74, 29.9], [0.95, 13.82, 29.76], [1.17, 9.97, 29.33], [3.7, 0.84, 29.69], [3.8, 7.64, 29.65], [1.18, 2.51, 28.96], [1.2, 6.2, 29.69], [3.46, 2.69, 29.29], [3.63, 5.89, 29.39], [3.57, 12.04, 28.78], [0.17, 11.9, 28.41], [4.68, 8.4, 28.35], [4.97, 0.78, 28.41]], "largest_force_eV_per_A": 0.047}, "notes_on_the_results": {"warnings": ["LiB₃O₅'s bare levels, and so the dipole, are those of its partly filled plane, and may be far from a real surface's. So may the line-up, where the crystals hardly bond.", "Ca₂Al₂O₅'s bare levels, and so the dipole, are those of its partly filled plane, and may be far from a real surface's. So may the line-up, where the crystals hardly bond.", "The joined cell has rearranged, moving an atom of O in LiB₃O₅ by 1.3 Å, and another search could end elsewhere."]}, "run_times": ["structure search with the learned potential PET-MAD and D3 (306 atoms): 1,756 s on 16 vCPUs (AMD EPYC).", "r²SCAN+rVV10 potentials and edges of a bulk crystal in our DFT code, 2 runs (18 to 36 atoms): 8 s each on 16 vCPUs (AMD EPYC).", "HSE06 band edges of a bulk crystal in our DFT code (36 atoms): 11 s on 60 vCPUs (AMD EPYC).", "HSE06 band edges of a bulk crystal in our DFT code (18 atoms): 14 s on 16 vCPUs (AMD EPYC).", "r²SCAN+rVV10 relaxation of a slab in our DFT code, 5 runs (126 to 306 atoms): 109 to 2,151 s each on 16 vCPUs (AMD EPYC, Intel Xeon).", "r²SCAN+rVV10 single point of a slab in our DFT code, 5 runs (126 to 306 atoms): 49 to 250 s each on 16 vCPUs (AMD EPYC)."]}